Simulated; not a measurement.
{"property": "nucleation of a metal on a surface: a small cluster, flat against heaped", "metal": "Ru", "atoms": 5, "substrate": "W(110)", "series": ["Ru clusters on W(110), by the number of atoms", "Clusters of 5 atoms on W(110), by the metal", "Clusters of 5 Ru atoms, by the substrate"], "slab": "The slab was cut from the bulk crystal, and its lowest 48 atoms are held. Its cell has 96 atoms.", "method": "Plane-wave PAW DFT, with a dipole correction, a 3×3 k-mesh and 0.15 eV of Gaussian smearing, from which the energies are extrapolated to none. r²SCAN+rVV10 (cutoff 450 eV) chose the structures. RPBE (420 eV) and PBEsol (420 eV) relaxed those again wherever they give a value, with no wider search. Each of these has its own lattice constant. In the DFT code each final energy had a search for lower electronic states with collinear spins, which doesn't try every magnetic order. There is no spin–orbit, zero-point or thermal term, and no vibrations were calculated. The free atom is in each method's lowest state, which needn't be the real atom's.", "search": "The learned potentials PET-MAD-S v1.6.0 and PET-OMat-S v1.0.0 (with D3) relaxed 200 random, grown and altered starts, and any that split or came within 4.3 Å of its periodic image was dropped. r²SCAN+rVV10 at 450 eV on a 2×2 k-mesh shifted off Γ began to relax 15 of their low structures, and went on with 4, of which 2 had the full settings. A potential also chose some of the relaxations' steps, but every structure here ends on DFT's own forces (at most 0.06 eV/Å, or 0.08 in the other relaxed methods).", "definitions": "A cluster is heaped if an atom sits on top of others, or stands over 1.2 Å above one and clearly further from the slab, so an upright one counts. Any other is called flat, and can be tilted, puckered or even three-dimensional. Either may be a saddle. One under which a bond of the slab has parted counts apart, as reacted. Reactions, alloying and defects weren't searched for. But for their difference, the energies are of the lower of flat and heaped, and a positive binding is a gain.", "known_errors": "This method missed our own marks against measurements. In r²SCAN+rVV10, dimers' binding on metals had a median error of 47% (0.09 eV; always guessing the measured median gives 34%), too strong in 6 of 14, with the right sign in 10 of 11 changes over 0.1 eV. Lone atoms' binding, nearly all on metals, had a median error of 26% (0.53 eV; always guessing the measured median gives 15%), too strong in 21 of 26, with the right sign in 48 of 62 changes over 0.1 eV. Whether the flat cluster of six is the lower gave the observed wetting in 50 of 59 pairs, and wrongly said 'wets' in 9 and 'does not wet' in 0, while guessing that metals alone are wetted gets 50. No nitride, silica or passivated face was among these. A search of twice the effort from another seed, on 25 random pairs of this sort, ended over 0.1 eV lower for 8 of 129 structures and as much higher for 1 (by at most 1.2 eV, or 11% of that one's binding against free atoms). It found 6 forms that the first hadn't, and missed 3. With a denser mesh (and a metal one layer thicker) or a wider sheet, the binding per atom of 12 clusters of four against free atoms moved by at most 0.09 eV (2%). Heaped less flat moved by at most 0.11 eV (10% of its mean size), but for one case whose new search missed the lowest heap, by 2.0 eV.", "energies_eV": {"heaped less flat, for the whole cluster (positive if flat is lower)": {"r²SCAN+rVV10": 2.7, "RPBE": 2.71, "PBEsol": 2.46}, "binding per atom, against lone adatoms": {"r²SCAN+rVV10": 0.04, "RPBE": 0.01, "PBEsol": 0.09}, "binding of the last atom, against a lone adatom": {"r²SCAN+rVV10": 0.03, "RPBE": 0.0, "PBEsol": 0.1}, "energy per atom over the bulk metal": {"r²SCAN+rVV10": 0.02, "RPBE": -0.16, "PBEsol": 0.15}, "binding per atom, against free atoms": {"r²SCAN+rVV10": 6.65, "RPBE": 6.14, "PBEsol": 7.62}, "binding against two clusters, of 3 and 2 atoms": {"r²SCAN+rVV10": 0.27, "RPBE": 0.24, "PBEsol": 0.35}}, "agreement_on_the_sign": {"heaped less flat, for the whole cluster (positive if flat is lower)": "all 3 methods agree", "binding per atom, against lone adatoms": "too close to tell, as a value is within 0.04 eV of zero"}, "structures_in_r²SCAN+rVV10": {"surface_cell_ang": [[10.95, -7.74], [7.3, 10.33]], "flat": {"shape": "a line", "raised_atoms": 0, "distances_between_neighbours_ang": [2.84, 2.85, 2.9, 2.9], "each_atom's_nearest_in_the_slab_ang": ["W 2.38, W 2.51, W 2.63", "W 2.39, W 2.45, W 2.71", "W 2.42, W 2.42", "W 2.39, W 2.46, W 2.71", "W 2.39, W 2.51, W 2.63"], "heights_over_the_clean_slab's_highest_atom_but_H_ang": [1.87, 1.86, 1.88, 1.86, 1.87], "largest_move_of_a_slab_atom_but_H_ang": 0.12, "bader_charge_e": -2.88, "atoms'_Hirshfeld_moments_muB": [0.0, 0.0, 0.0, 0.0, 0.0], "moment_of_the_cell_muB": 0.0, "work_function_eV": 4.3, "binding_within_the_cluster_lifted_off_and_frozen_eV": 5.55, "binding_of_that_frozen_cluster_to_the_slab_eV": 27.68, "distance_to_its_periodic_image_ang": 7.3, "atoms_from_its_middle_ang": ["Ru -1.98 5.39 0.00", "Ru -1.03 2.71 -0.01", "Ru 0.00 0.00 0.01", "Ru 1.02 -2.71 -0.01", "Ru 1.98 -5.39 0.00"], "nearest_slab_atoms_ang": ["W -0.88 6.49 -1.82", "W 0.88 -6.48 -1.82", "W -0.03 -3.92 -1.78", "W 0.02 3.92 -1.78", "W -0.94 -1.35 -1.77", "W 0.93 1.35 -1.77", "W -1.85 1.22 -1.77", "W 1.84 -1.21 -1.77", "W -2.75 3.81 -1.78", "W 2.75 -3.81 -1.78", "W 3.64 -6.40 -1.77", "W -3.64 6.40 -1.77"]}, "heaped": {"shape": "three-dimensional", "raised_atoms": 1, "distances_between_neighbours_ang": [2.46, 2.47, 2.55, 2.55, 2.57, 2.57, 2.58, 2.58], "each_atom's_nearest_in_the_slab_ang": ["W 2.54, W 2.54, W 2.63", "W 2.46, W 2.54", "W 3.56", "W 2.46, W 2.55", "W 2.54, W 2.54, W 2.63"], "heights_over_the_clean_slab's_highest_atom_but_H_ang": [1.95, 1.94, 3.67, 1.95, 1.95], "largest_move_of_a_slab_atom_but_H_ang": 0.12, "bader_charge_e": -1.56, "atoms'_Hirshfeld_moments_muB": [0.0, -0.6, 1.0, 0.6, 0.0], "moment_of_the_cell_muB": 0.9, "work_function_eV": 4.6, "binding_within_the_cluster_lifted_off_and_frozen_eV": 13.43, "binding_of_that_frozen_cluster_to_the_slab_eV": 17.09, "distance_to_its_periodic_image_ang": 9.1, "atoms_from_its_middle_ang": ["Ru -1.53 1.09 -0.34", "Ru 1.02 1.44 -0.35", "Ru 0.00 -0.01 1.38", "Ru -1.02 -1.44 -0.35", "Ru 1.54 -1.08 -0.34"], "nearest_slab_atoms_ang": ["W 1.88 2.66 -2.30", "W -1.88 -2.65 -2.30", "W 0.00 0.00 -2.18", "W 0.88 -2.65 -2.23", "W -2.79 -0.05 -2.23", "W 2.79 0.06 -2.23", "W -0.88 2.65 -2.23", "W 3.60 -2.54 -2.20", "W -3.59 2.55 -2.20"]}}, "lone_adatom": {"binding_against_the_free_atom_eV": {"r²SCAN+rVV10": 6.6, "RPBE": 6.13, "PBEsol": 7.53}, "in_r²SCAN+rVV10": {"each_atom's_nearest_in_the_slab_ang": ["W 2.40, W 2.40"], "heights_over_the_clean_slab's_highest_atom_but_H_ang": [1.8], "largest_move_of_a_slab_atom_but_H_ang": 0.08, "bader_charge_e": -0.64, "atoms'_Hirshfeld_moments_muB": [0.0], "moment_of_the_cell_muB": 0.0, "work_function_eV": 4.72}}, "free_atom's_unpaired_electrons": {"r²SCAN+rVV10": 4.0, "RPBE": 4.0, "PBEsol": 4.0}, "bulk_metal_cohesive_energy_eV": {"r²SCAN+rVV10": 6.67, "RPBE": 5.98, "PBEsol": 7.77}, "clean_slab_in_r²SCAN+rVV10": {"work_function_eV": 4.98}, "other_runs": "Those of the lone adatom, the clean slab and the other references are in this pair's record of two atoms, and each smaller cluster's in its own.", "run_times": ["search for a cluster's structures on the learned potential PET-MAD-S v1.6.0 (101 atoms): 761 s on 8 vCPUs (AMD EPYC).", "search for a cluster's structures on the learned potential PET-OMat-S v1.0.0 (101 atoms): 385 s on 8 vCPUs (AMD EPYC).", "r²SCAN+rVV10 points of a first look at a cluster (first steps chosen on PET-MAD-S v1.6.0, corrected to them), in the DFT code, 8 runs (101 atoms): 398 to 715 s each on 16 vCPUs (AMD EPYC).", "r²SCAN+rVV10 points of a first look at a cluster (first steps chosen on PET-OMat-S v1.0.0, corrected to them), in the DFT code, 7 runs (101 atoms): 356 to 640 s each on 16 vCPUs (AMD EPYC).", "r²SCAN+rVV10 points that relax a cluster (first steps chosen on PET-OMat-S v1.0.0, corrected to them), in the DFT code (101 atoms): 316 s on 8 vCPUs (AMD EPYC).", "r²SCAN+rVV10 points that relax a cluster (first steps chosen on PET-MAD-S v1.6.0, corrected to them), in the DFT code (101 atoms): 513 s on 16 vCPUs (AMD EPYC).", "r²SCAN+rVV10 points that relax a cluster, with the search for lower states (first steps chosen on PET-MAD-S v1.6.0, corrected to them), in the DFT code, 2 runs (101 atoms): 648 to 2,120 s each on 32 vCPUs (AMD EPYC).", "RPBE points that relax a cluster, with the search for lower states (first steps chosen on PET-MAD-S v1.6.0, corrected to them), in the DFT code, 2 runs (101 atoms): 311 to 1,113 s each on 32 vCPUs (AMD EPYC, Intel Xeon).", "PBEsol points that relax a cluster, with the search for lower states (first steps chosen on PET-MAD-S v1.6.0, corrected to them), in the DFT code, 2 runs (101 atoms): 283 to 428 s each on 32 vCPUs (AMD EPYC).", "r²SCAN+rVV10 single points of a cluster lifted off its slab, with the search for lower states, in the DFT code, 2 runs (5 atoms): 598 to 2,101 s each on 8 vCPUs (AMD EPYC)."]}